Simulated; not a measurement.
{"series": "Adsorption of compounds of Hf on aminated monoclinic HfO₂(001), with 3.8 bridging NH₂ and 3.8 bridging OH per nm², beyond DFT", "what_changes": "the ligands", "about": "These values are gathered from the members' own records, and the series may have further members that aren't given here. A pair of members is compared in the methods that have both. The methods disagree on it if two put it in opposite orders, each by more than any stated margin, and it's otherwise too close to tell if one is within that margin. Signs are counted likewise. A percentage is null where the mean size is within the margin. Agreement between methods doesn't show that they're right.", "quantities": [{"quantity": "adsorption energy, in eV", "methods_and_checks": ["Plane-wave PAW DFT, with one adsorbate in a periodic slab's cell. A learned potential proposed the poses, r²SCAN+rVV10 relaxed the best, and the other functionals took its lowest structure, which they relaxed again on metals and left as it was elsewhere, so another form may be lower in them. Each value is for the lowest structure found in which the adsorbate stays whole, counted from the clean slab and the free adsorbate, and is negative for binding. A member that reacted in every start, or in effect in its lowest structure, is missing. Reactions weren't searched for and no barrier was calculated, so a member with no remark on a lower product may be only metastable too. Members can also differ in their cell, as each one's coverage shows, and unlike surfaces in their slab's thickness and in how fully they're ended. The methods beyond DFT are single points on r²SCAN+rVV10's structures. The RPA takes the whole slab and PBEsol's orbitals, and rSE adds renormalised single excitations. A CCSD(T)-corrected value is RPA+rSE's on the slab, or failing that r²SCAN+rVV10's, plus CCSD(T)'s difference from it on a capped cluster."], "members": [{"member": "HfCl4", "note": "0.9 per nm²; Hf bonded to the surface's O at 2.05 Å, hydrogen-bonded; counted from a metastable form of the clean slab; in r²SCAN+rVV10 its class is unchecked against measurements; in RPA+rSE its class is unchecked against measurements", "RPA+rSE": -2.46, "RPA": -2.16, "r²SCAN+rVV10": -2.4, "rev-vdW-DF2": -1.94, "RPBE-D3": -1.81, "HSE06-D3": -2.65, "ωB97M-V": -2.6}, {"member": "Hf(NMe2)4", "note": "0.9 per nm²; Hf bonded to the surface's O at 2.12 Å; counted from a metastable form of the clean slab; the search also met a lower product of a reaction, at -2.02 eV in r²SCAN+rVV10; in r²SCAN+rVV10 its class is unchecked against measurements; in RPA+rSE its class is unchecked against measurements", "RPA+rSE": -1.73, "RPA": -1.16, "r²SCAN+rVV10": -1.55, "rev-vdW-DF2": -0.96, "RPBE-D3": -1.14, "HSE06-D3": -1.67, "ωB97M-V": -1.86}], "agreement": {"margin": 0.05, "all methods": {"on_each_member's_sign": {"agree": 2, "disagree": 0}, "on_each_pair's_order": {"agree": 1, "disagree": 0}}, "RPA against RPA+rSE": {"on_each_member's_sign": {"agree": 2, "disagree": 0}, "on_each_pair's_order": {"agree": 1, "disagree": 0}, "mean_difference": 0.435, "mean_absolute_difference_as_percent_of_the_mean_size": 20.8, "mean_absolute_difference_in_changes_between_members_as_percent_of_their_mean_size": 37.0}, "r²SCAN+rVV10 against RPA+rSE": {"on_each_member's_sign": {"agree": 2, "disagree": 0}, "on_each_pair's_order": {"agree": 1, "disagree": 0}, "mean_difference": 0.12, "mean_absolute_difference_as_percent_of_the_mean_size": 5.7, "mean_absolute_difference_in_changes_between_members_as_percent_of_their_mean_size": 16.4}, "rev-vdW-DF2 against RPA+rSE": {"on_each_member's_sign": {"agree": 2, "disagree": 0}, "on_each_pair's_order": {"agree": 1, "disagree": 0}, "mean_difference": 0.645, "mean_absolute_difference_as_percent_of_the_mean_size": 30.8, "mean_absolute_difference_in_changes_between_members_as_percent_of_their_mean_size": 34.2}, "RPBE-D3 against RPA+rSE": {"on_each_member's_sign": {"agree": 2, "disagree": 0}, "on_each_pair's_order": {"agree": 1, "disagree": 0}, "mean_difference": 0.62, "mean_absolute_difference_as_percent_of_the_mean_size": 29.6, "mean_absolute_difference_in_changes_between_members_as_percent_of_their_mean_size": 8.2}, "HSE06-D3 against RPA+rSE": {"on_each_member's_sign": {"agree": 2, "disagree": 0}, "on_each_pair's_order": {"agree": 1, "disagree": 0}, "mean_difference": -0.065, "mean_absolute_difference_as_percent_of_the_mean_size": 6.0, "mean_absolute_difference_in_changes_between_members_as_percent_of_their_mean_size": 34.2}, "ωB97M-V against RPA+rSE": {"on_each_member's_sign": {"agree": 2, "disagree": 0}, "on_each_pair's_order": {"agree": 1, "disagree": 0}, "mean_difference": -0.135, "mean_absolute_difference_as_percent_of_the_mean_size": 6.4, "mean_absolute_difference_in_changes_between_members_as_percent_of_their_mean_size": 1.4}}}]}